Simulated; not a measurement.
{"series": "The (100) films of NiSi (MnP type) with both faces ending in Si that, as cut, lies 0.87 Å above the next layer, of Ni, with F on the upper face", "what_changes": "the thickness", "about": "These values are gathered from the members' own records, and the series may have further members that aren't given here. A pair of members is compared in the methods that have both. The methods disagree on it if two put it in opposite orders, each by more than any stated margin, and it's otherwise too close to tell if one is within that margin. Signs are counted likewise. A percentage is null where the mean size is within the margin. Agreement between methods doesn't show that they're right.", "quantities": [{"quantity": "the ballistic conductance per area along [010], in 1/(fΩ m²)", "methods_and_checks": ["Plane-wave DFT in VASP, for perfect, free-standing cuts through the crystal, relaxed in r²SCAN, and scaled to each other method's lattice. The cover has one atom in each repeat of the bare film, or 5.4 per nm². It's perfectly ordered, so it changes the bands but scatters nothing. Its atoms lie 3.3 Å apart, in rows that are 5.6 Å apart and run at 0° to [010] and 90° to [001]. Sizes are nominal. The ballistic conductance counts the open channels at 300 K, and isn't a resistivity. It hasn't been checked against measurements."], "members": [{"member": "0.77 nm, of Ni6FSi6", "r²SCAN": 0.617, "PBEsol": 0.614, "RPBE": 0.581}, {"member": "1.28 nm, of Ni10FSi10", "r²SCAN": 0.54, "PBEsol": 0.554, "RPBE": 0.519}], "agreement": {"margin": 0.02, "all methods": {"on_each_member's_sign": {"agree": 2, "disagree": 0}, "on_each_pair's_order": {"agree": 1, "disagree": 0}}, "PBEsol against r²SCAN": {"on_each_member's_sign": {"agree": 2, "disagree": 0}, "on_each_pair's_order": {"agree": 1, "disagree": 0}, "mean_difference": 0.0055, "mean_absolute_difference_as_percent_of_the_mean_size": 1.5, "mean_absolute_difference_in_changes_between_members_as_percent_of_their_mean_size": 22.1}, "RPBE against r²SCAN": {"on_each_member's_sign": {"agree": 2, "disagree": 0}, "on_each_pair's_order": {"agree": 1, "disagree": 0}, "mean_difference": -0.0285, "mean_absolute_difference_as_percent_of_the_mean_size": 4.9, "mean_absolute_difference_in_changes_between_members_as_percent_of_their_mean_size": 19.5}}}, {"quantity": "the ballistic conductance per area along [001], in 1/(fΩ m²)", "methods_and_checks": ["Plane-wave DFT in VASP, for perfect, free-standing cuts through the crystal, relaxed in r²SCAN, and scaled to each other method's lattice. The cover has one atom in each repeat of the bare film, or 5.4 per nm². It's perfectly ordered, so it changes the bands but scatters nothing. Its atoms lie 3.3 Å apart, in rows that are 5.6 Å apart and run at 0° to [010] and 90° to [001]. Sizes are nominal. The ballistic conductance counts the open channels at 300 K, and isn't a resistivity. It hasn't been checked against measurements."], "members": [{"member": "0.77 nm, of Ni6FSi6", "r²SCAN": 0.429, "PBEsol": 0.447, "RPBE": 0.438}, {"member": "1.28 nm, of Ni10FSi10", "r²SCAN": 0.322, "PBEsol": 0.322, "RPBE": 0.311}], "agreement": {"margin": 0.02, "all methods": {"on_each_member's_sign": {"agree": 2, "disagree": 0}, "on_each_pair's_order": {"agree": 1, "disagree": 0}}, "PBEsol against r²SCAN": {"on_each_member's_sign": {"agree": 2, "disagree": 0}, "on_each_pair's_order": {"agree": 1, "disagree": 0}, "mean_difference": 0.009, "mean_absolute_difference_as_percent_of_the_mean_size": 2.4, "mean_absolute_difference_in_changes_between_members_as_percent_of_their_mean_size": 16.8}, "RPBE against r²SCAN": {"on_each_member's_sign": {"agree": 2, "disagree": 0}, "on_each_pair's_order": {"agree": 1, "disagree": 0}, "mean_difference": -0.001, "mean_absolute_difference_as_percent_of_the_mean_size": 2.7, "mean_absolute_difference_in_changes_between_members_as_percent_of_their_mean_size": 18.7}}}, {"quantity": "the adsorption energy over half a molecule, in eV", "methods_and_checks": ["Plane-wave DFT in VASP, for perfect, free-standing cuts through the crystal, relaxed in r²SCAN, and scaled to each other method's lattice. The cover has one atom in each repeat of the bare film, or 5.4 per nm². It's perfectly ordered, so it changes the bands but scatters nothing. Its atoms lie 3.3 Å apart, in rows that are 5.6 Å apart and run at 0° to [010] and 90° to [001]. Sizes are nominal. The ballistic conductance counts the open channels at 300 K, and isn't a resistivity. It hasn't been checked against measurements."], "members": [{"member": "0.77 nm, of Ni6FSi6", "r²SCAN": -4.4, "PBEsol": -4.2, "RPBE": -3.99}, {"member": "1.28 nm, of Ni10FSi10", "r²SCAN": -4.39, "PBEsol": -4.19, "RPBE": -3.99}], "agreement": {"margin": 0.03, "all methods": {"on_each_member's_sign": {"agree": 2, "disagree": 0}, "on_each_pair's_order": {"agree": 0, "disagree": 0, "too_close_to_tell": 1}}, "PBEsol against r²SCAN": {"on_each_member's_sign": {"agree": 2, "disagree": 0}, "on_each_pair's_order": {"agree": 0, "disagree": 0, "too_close_to_tell": 1}, "mean_difference": 0.2, "mean_absolute_difference_as_percent_of_the_mean_size": 4.6, "mean_absolute_difference_in_changes_between_members_as_percent_of_their_mean_size": null}, "RPBE against r²SCAN": {"on_each_member's_sign": {"agree": 2, "disagree": 0}, "on_each_pair's_order": {"agree": 0, "disagree": 0, "too_close_to_tell": 1}, "mean_difference": 0.405, "mean_absolute_difference_as_percent_of_the_mean_size": 9.2, "mean_absolute_difference_in_changes_between_members_as_percent_of_their_mean_size": null}}}]}